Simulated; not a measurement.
{"series": "The (413) twin boundary in C11b crystals", "what_changes": "the crystal", "about": "These values are gathered from the members' own records, and the series may have further members that aren't given here. A pair of members is compared in the methods that have both. The methods disagree on it if two put it in opposite orders, each by more than any stated margin, and it's otherwise too close to tell if one is within that margin. Signs are counted likewise. A percentage is null where the mean size is within the margin. Agreement between methods doesn't show that they're right.", "quantities": [{"quantity": "the boundary's energy, in J/m²", "methods_and_checks": ["DFT at 0 K in the DFT code, on the lowest form that a search with potentials found, but for any that was set aside. r²SCAN relaxed it, and PBEsol and RPBE are single points, scaled to their own bulk volumes. The boundary has the crystal's own composition. The parted faces keep the boundary's repeat, with no larger reconstruction, and may keep part of the boundary. A larger repeat or a further search may find a weaker cut. Our energies of conducting compounds' boundaries have no lab check, as we found no usable measurement."], "members": [{"member": "MoSi2", "r²SCAN": 2.188, "PBEsol": 2.19, "RPBE": 1.985}, {"member": "WSi2", "r²SCAN": 2.261, "PBEsol": 2.23, "RPBE": 2.024}], "agreement": {"margin": 0.02, "all methods": {"on_each_member's_sign": {"agree": 2, "disagree": 0}, "on_each_pair's_order": {"agree": 1, "disagree": 0}}, "PBEsol against r²SCAN": {"on_each_member's_sign": {"agree": 2, "disagree": 0}, "on_each_pair's_order": {"agree": 1, "disagree": 0}, "mean_difference": -0.0145, "mean_absolute_difference_as_percent_of_the_mean_size": 0.7, "mean_absolute_difference_in_changes_between_members_as_percent_of_their_mean_size": 45.2}, "RPBE against r²SCAN": {"on_each_member's_sign": {"agree": 2, "disagree": 0}, "on_each_pair's_order": {"agree": 1, "disagree": 0}, "mean_difference": -0.22, "mean_absolute_difference_as_percent_of_the_mean_size": 9.9, "mean_absolute_difference_in_changes_between_members_as_percent_of_their_mean_size": 46.6}}}, {"quantity": "the work of separation, in J/m²", "methods_and_checks": ["DFT at 0 K in the DFT code, on the lowest form that a search with potentials found, but for any that was set aside. r²SCAN relaxed it, and PBEsol and RPBE are single points, scaled to their own bulk volumes. The boundary has the crystal's own composition. The parted faces keep the boundary's repeat, with no larger reconstruction, and may keep part of the boundary. A larger repeat or a further search may find a weaker cut. Our energies of conducting compounds' boundaries have no lab check, as we found no usable measurement."], "members": [{"member": "MoSi2", "r²SCAN": 3.0, "PBEsol": 3.37, "RPBE": 2.53}, {"member": "WSi2", "r²SCAN": 3.07, "PBEsol": 3.43, "RPBE": 2.57}], "agreement": {"margin": 0.04, "all methods": {"on_each_member's_sign": {"agree": 2, "disagree": 0}, "on_each_pair's_order": {"agree": 0, "disagree": 0, "too_close_to_tell": 1}}, "PBEsol against r²SCAN": {"on_each_member's_sign": {"agree": 2, "disagree": 0}, "on_each_pair's_order": {"agree": 1, "disagree": 0}, "mean_difference": 0.365, "mean_absolute_difference_as_percent_of_the_mean_size": 12.0, "mean_absolute_difference_in_changes_between_members_as_percent_of_their_mean_size": 14.3}, "RPBE against r²SCAN": {"on_each_member's_sign": {"agree": 2, "disagree": 0}, "on_each_pair's_order": {"agree": 0, "disagree": 0, "too_close_to_tell": 1}, "mean_difference": -0.485, "mean_absolute_difference_as_percent_of_the_mean_size": 16.0, "mean_absolute_difference_in_changes_between_members_as_percent_of_their_mean_size": 42.9}}}, {"quantity": "the excess volume, in Å³/Å²", "methods_and_checks": ["DFT at 0 K in the DFT code, on the lowest form that a search with potentials found, but for any that was set aside. r²SCAN relaxed it, and PBEsol and RPBE are single points, scaled to their own bulk volumes. The boundary has the crystal's own composition. The parted faces keep the boundary's repeat, with no larger reconstruction, and may keep part of the boundary. A larger repeat or a further search may find a weaker cut. Our energies of conducting compounds' boundaries have no lab check, as we found no usable measurement."], "members": [{"member": "MoSi2", "r²SCAN": 0.2}, {"member": "WSi2", "r²SCAN": 0.2}]}]}